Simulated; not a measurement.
{"formula": "GeO", "space_group": "Pbcm", "property": "orbital make-up of the electronic states", "method": {"name": "r²SCAN+rVV10, with Löwdin's projections of the states", "program": "our DFT code", "known_error": "In our tests on 61 crystals, our DFT code and VASP agreed within 0.05 eV on a centre and 1 point on a share nine times in ten, but another choice of orbitals often changes a share by 10 to 60% of itself, and typically moves a centre by 0.1 eV, or by 0.3 for an early metal's d and 0.7 for a metal's p."}, "notes": ["Our DFT code projects the states on free atoms' orbitals, made orthogonal by Löwdin's method, and our own script averages over energy, so counts and shares are approximate.", "A shell's centre is the mean energy of the middle 80% of its filled states, over all its element's atoms, and its marks are the means around their 10% and 90% points. Its count includes its share of the bonds, so a formally empty shell has one too.", "What a shell has below the lowest energy that is counted, as in the 2s bands of N, O and F, is left out, so its count can be short.", "Energies are from the valence-band top, and states are counted down to −12 eV, or −17 for Ge 4s. A shell may have gaps between its marks, so its centre is a mean and needn't be a level. Weight in a distant band can pull a mark far out, and the centre too.", "The shares of the highest filled and the lowest empty state are means over any states that are degenerate with them. Those within 0.3 eV can differ, since a flatter band nearby can outweigh that state.", "The rest of the states lies in shells that aren't named, such as most elements' outer s, or in no orbital, as between the atoms.", "The remaining notes are on the crystal's structure and ground state.", "The gap in r²SCAN+rVV10 is typically 20 to 30% too narrow, by our tests."], "caution": "The crystal's structure or ground state is in some doubt; see the notes after the results.", "values": {"filled_shells": {"Ge 4s": {"electrons_per_atom": 1.5, "centre_eV": -5.25, "lower_mark_eV": -9.4, "upper_mark_eV": -0.8}, "Ge 4p": {"electrons_per_atom": 1.3, "centre_eV": -3.54, "lower_mark_eV": -6.9, "upper_mark_eV": -0.8}, "O 2p": {"electrons_per_atom": 4.9, "centre_eV": -4.44, "lower_mark_eV": -8.4, "upper_mark_eV": -1.4}}, "shares_within_0.3_eV_of_the_valence_band_top_percent": {"O 2p": 44, "Ge 4s": 33, "Ge 4p": 21, "the rest": 2}, "shares_within_0.3_eV_of_the_conduction_band_bottom_percent": {"Ge 4p": 73, "O 2p": 8, "Ge 4s": 2, "the rest": 18}, "shares_of_the_highest_filled_state_percent": {"O 2p": 47, "Ge 4s": 33, "Ge 4p": 18, "the rest": 2}, "shares_of_the_lowest_empty_state_percent": {"Ge 4p": 74, "O 2p": 7, "the rest": 19}}, "structure": {"cell": {"a": 5.424, "b": 5.008, "c": 4.371}, "sites": [["Ge", "4d", 0.2164, 0.0269, 0.25], ["O", "4d", 0.1161, 0.3957, 0.25]], "relaxed_in": "r²SCAN+rVV10", "starting_structure": "a guess, made by putting other elements into another crystal's structure, and relaxing or resizing it with learned potentials"}, "ground_state": {"method": "r²SCAN+rVV10", "program": "our DFT code", "energy_above_hull_meV_per_atom": 278, "magnetic_order": "none"}, "notes_on_the_results": {"notes": ["The remaining notes are on the crystal's structure and ground state.", "Another structure of this formula, one built by analogy with a form of PbO, in space group Pca2_1, lies 108 meV per atom below the crystal."]}, "run_times": {"this_property": ["Our DFT code, r²SCAN+rVV10 single point with density of states (8 atoms, 150 k-points, 1,430-point k-mesh for the density of states): 8 s on 16 vCPUs (AMD EPYC)."]}}